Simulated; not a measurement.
{"material": "P2₁/c MoO₂(010) on F-43m InSb(100)", "family": "metals on semiconductors and insulators", "design": {"substrate": "InSb", "film": "MoO2", "fit": 1}, "method": "One abrupt interface between two stoichiometric slabs in vacuum, at 0 K, with the film strained to the substrate. Indices are on the axes of each space group's standard setting. Each crystal was relaxed beforehand in r²SCAN+rVV10 in VASP. The learned potential PET-MAD ranked its faces and endings, and with D3 chose the arrangement, and but for magnetic metals and some other magnets set the film's thinning and inner displacements and each slab's far face, which DFT holds as they are. r²SCAN+rVV10 in our DFT code (PAW, 480 eV, dipole correction) relaxed up to 6 Å on each side of the interface, and the same atoms of each slab alone, for up to three pairs of endings. The values are those of the pair with the highest work of separation less the cost of its two cuts, which is the potential's less what the bare slabs gain in DFT. Band edges are those of the unstrained bulk crystals in HSE06, plus any spin–orbit shift from r²SCAN in VASP, lined up by the atoms' potentials in each slab's middle, and followed to the interface along any field there.", "check_against_measurements": {"summary": "The barriers were compared with published measurements on 249 pairs, whatever face was measured and with a pair's two barriers related by its measured gap, and were 0.45 eV off for electrons and 0.53 for holes (root mean square), with the largest misses on wide gaps. Their differences between two substrates under one metal beat predicting none, though for electrons only narrowly without the gaps of over 5 eV, but those between two metals on one substrate didn't: they were 0.44 eV off against 0.38, though 70% of those measured at 0.2 eV or more had the right sign. The works were compared with those of 62 pairs, mostly from liquid drops on ceramics or glass and then raised by 28% (the median by which the solid metals' calculated surface energies exceed their liquids' measured surface tensions), and were 0.76 J/m² too high on average, most of all on nitrides, SiC and diamond, and their differences were worse than predicting none (1.04 against 0.54 J/m²). The dipole is unchecked. Where two metals' barriers were calculated to differ by 0.65 eV or more, the measured difference was typically a third of that, so a ranking of metals is the calculation's, and may not hold in real contacts. The 25 electron barriers that were calculated at 0.6 eV or less, with 1.5 eV or more for holes, were 0.5 eV too low on average. About a fifth of the library was added after this comparison: most of its magnets, ordered alloys and semimetals, every crystal of over 24 atoms, and those with Pr, Nd or a noble gas. Eleven electron barriers with those metals, seven of them Cr's, were then 0.77 eV off, or 0.43 without Cr on BN, which was 2.2 eV too low. Three more were stopped unfinished.", "properties": {"electron barrier": {"bar": "missed, with an error in a change of substrate of 0.63 eV, against a bar of 0.40 and 1.31 for predicting no change", "least_change_taken_as_resolved": "0.65 eV"}, "hole barrier": {"bar": "missed, with an error in a change of substrate of 0.80 eV, against a bar of 0.40 and 1.71 for predicting no change", "least_change_taken_as_resolved": "0.8 eV"}}, "failed": {"a barrier's change between two metals on one substrate": "an error of 0.44 eV, against a bar of 0.40 and 0.38 for predicting no change", "work of separation": "an error in a change of 1.04 J/m², against a bar of 0.45 and 0.54 for predicting no change"}}, "known_limit": "Against measurements of liquid metals on crystals with a gap, this method's works of separation did worse than predicting no change. They are those of ideal, clean faces, and can be many times the measured ones, above all on diamond, SiC and nitrides. Our DFT code often warns that a k-mesh, which is shifted off Γ, lacks the crystal's symmetry. For 107 bulk crystals with that warning, the HSE06 gaps were within 0.1 eV of VASP's. Its effect on the slabs is untested.", "warnings": ["MoO₂ is taken to have no magnetic order, and so has no spin here, whether or not r²SCAN would give it a moment.", "Nothing tests how far the two crystals would react in time, or whether this interface could be grown. Other faces, endings or oxygen contents can give very different values."], "caution": "Some of these results are doubtful; see the notes after them.", "substrate": {"formula": "InSb", "space_group": "F-43m", "lattice_lengths_A": [6.528, 6.528, 6.528], "face": "(100)", "cells_in_the_ending": 2, "outer_planes_before_relaxing": "In, Sb₂ at 1.6 Å", "on_the_relaxed_bare_face": "each element's outermost atom lies at a depth of 0.0 Å for In and 0.1 Å for Sb", "hse06_gap_eV": 0.09, "r2scan_rvv10_gap_without_spin_orbit_coupling_eV": 0.09, "spin_orbit_coupling_included": true, "bare_ionisation_energy_eV": 4.37, "bare_electron_affinity_eV": 4.29}, "film": {"formula": "MoO2", "space_group": "P2_1/c", "lattice_lengths_A": [5.534, 4.865, 5.636], "face": "(010)", "cells_in_the_ending": 1, "outer_planes_before_relaxing": "O₂, Mo₂ at 1.1 Å, O₂ at 2.1 Å, O₂ at 2.5 Å", "on_the_relaxed_bare_face": "each element's outermost atom lies at a depth of 0.0 Å for O and 1.3 Å for Mo", "note": "The lattice lengths are the unstrained crystal's, and the bare levels the strained film's.", "bare_work_function_eV": 6.21}, "fit": "5 cells of MoO₂(010) on 6 of InSb(100), with [201] along [01-1], in 127.8 Å² and 234 atoms; the film is strained by −1.7% and −3.6% in the plane and +2.9% along its normal", "values": {"electron_barrier_eV": 0.21, "hole_barrier_eV": -0.12, "work_of_separation_J_per_m2": 0.56, "shortest_distance_across_A": 2.13, "interface_dipole_eV": 1.72}, "standard_errors": {"electron_barrier_eV": 0.2, "hole_barrier_eV": 0.2, "interface_dipole_eV": 0.2}, "definitions": {"electron_barrier_eV": "The substrate's conduction edge less the Fermi level.", "hole_barrier_eV": "The Fermi level less the substrate's valence edge.", "work_of_separation_J_per_m2": "The energy to part the interface into two relaxed slabs, with the film still strained.", "shortest_distance_across_A": "The shortest distance between an atom of the substrate and one of the film.", "interface_dipole_eV": "How far joining raises the film's levels against the substrate's, from where a common vacuum level puts them.", "standard_errors": "Rough allowances for tied endings, a field in a slab, charge in r²SCAN's bands or a semimetal's gap on the k-mesh. They aren't statistical, and leave out the method's own error."}, "search": ["the learned potential PET-MAD, with D3's dispersion, relaxed 32 placings of 2 pairs of endings, and has a work of separation of 0.35 J/m² for this one", "InSb(100) is made neutral by a partly filled outer plane, and ends, before relaxing and in 2 cells of its face, in In, Sb₂ at 1.6 Å", "MoO₂ ends, before relaxing and in one cell of its face, in O₂, Mo₂ at 1.1 Å, O₂ at 2.1 Å, O₂ at 2.5 Å"], "other_endings": ["in the same DFT with InSb ending in Sb, In₂ at 1.6 Å, which ranks 0.04 J/m² behind: electron barrier −0.35 eV, hole barrier 0.43 eV, dipole +1.84 eV and work of separation 0.75 J/m², with a bare ionisation energy of 4.81 eV for InSb and O–In nearest across (its joined cell's furthest atom, of Sb, moved 1.98 Å; less sure, for charge in r²SCAN's own bands, a negative barrier, a rearranged joined cell and a rearranged bare slab)"], "bonding": "shortest distance across 2.13 Å (O–In, the film's atom first); contacts within 1.17 times their covalent radii and 0.7 Å of both atoms' shortest: O–In 3.1 per nm² at 2.13–2.29 Å, Mo–Sb 2.3 per nm² at 2.90–3.27 Å", "structure": {"cell_A": [[0.0, 9.231, 0.0], [-13.847, -4.616, 0.0], [0.0, 0.0, 48.0]], "symbols": "In Sb Sb In In Sb Sb In In Sb Sb In In Sb Sb In In Sb Sb In In Sb Sb In In Sb Sb In In Sb Sb In In Sb Sb In In Sb Sb In In Sb Sb In In Sb Sb In In Sb Sb In In Sb Sb In In Sb Sb In In Sb Sb In In Sb Sb In In Sb Sb In In Sb Sb In In Sb Sb In In Sb Sb In O O Mo Mo O O O O Mo Mo O O O O Mo Mo O O O O Mo Mo O O O O Mo Mo O O O O Mo Mo O O O O Mo Mo O O O O Mo Mo O O O O Mo Mo O O O O Mo Mo O O O O Mo Mo O O O O Mo Mo O O O O Mo Mo O O O O Mo Mo O O O O Mo Mo O O O O Mo Mo O O O O Mo Mo O O O O Mo Mo O O O O Mo Mo O O O O Mo Mo O O O O Mo Mo O O O O Mo Mo O O O O Mo Mo O O O O Mo Mo O O O O Mo Mo O O", "substrate_atoms": 84, "positions_from_the_learned_potential_A": [[-11.52, -2.33, 6.91], [-9.59, 2.31, 6.89], [-8.83, -2.31, 6.89], [-9.23, -0.0, 8.58], [-9.23, 4.61, 8.58], [-6.92, 4.6, 10.24], [-11.53, 4.63, 10.24], [-11.54, -2.31, 11.85], [-11.54, 2.31, 11.85], [-9.23, 2.31, 13.49], [-9.23, -2.31, 13.49], [-9.23, 0.0, 15.12], [-9.23, 4.62, 15.12], [-6.92, 4.62, 16.75], [-11.54, 4.62, 16.75], [-6.92, 2.31, 18.38], [-11.54, 2.31, 18.38], [-9.23, 2.31, 20.01], [-9.23, -2.31, 20.01], [-9.23, 0.0, 21.65], [-9.23, 4.62, 21.65], [-6.96, 4.93, 23.27], [-11.5, 4.46, 23.28], [-6.97, 2.42, 24.49], [-7.07, -2.08, 25.29], [-8.86, 1.95, 26.52], [-9.59, -1.83, 26.75], [-9.16, 4.69, 27.03], [-2.29, 6.9, 6.91], [-0.36, 2.31, 6.89], [-13.45, 2.31, 6.89], [-13.84, 4.61, 8.58], [-13.84, -0.0, 8.58], [-11.54, -0.01, 10.24], [-2.3, 4.63, 10.24], [-2.31, 6.92, 11.85], [-2.31, 2.31, 11.85], [-13.85, -2.31, 13.49], [-13.85, 2.31, 13.49], [-0.0, 0.0, 15.12], [0.0, 4.62, 15.12], [-11.54, 0.0, 16.75], [-2.31, 4.62, 16.75], [-11.54, -2.31, 18.38], [-2.31, 2.31, 18.38], [-0.0, 2.31, 20.01], [0.0, 6.92, 20.01], [-0.0, 0.0, 21.65], [0.0, 4.62, 21.65], [-11.55, -0.05, 23.24], [-2.28, 4.86, 23.23], [-11.61, -2.41, 24.81], [-11.3, 2.15, 25.03], [-0.2, 1.54, 26.15], [-13.58, 2.24, 26.86], [-13.55, -0.54, 27.03], [-6.9, 2.29, 6.91], [-4.98, 6.92, 6.89], [-4.21, 2.31, 6.89], [-4.61, 4.61, 8.58], [-4.61, -0.0, 8.58], [-2.3, -0.01, 10.24], [-6.92, 0.01, 10.24], [-6.92, 2.31, 11.85], [-6.92, -2.31, 11.85], [-4.62, 6.92, 13.49], [-4.62, 2.31, 13.49], [-4.62, 4.62, 15.12], [-4.62, -0.0, 15.12], [-2.31, 0.0, 16.75], [-6.92, -0.0, 16.75], [-2.31, 6.92, 18.38], [-6.92, -2.31, 18.38], [-4.62, 6.92, 20.01], [-4.62, 2.31, 20.01], [-4.62, 4.62, 21.65], [-4.62, -0.0, 21.65], [-2.32, -0.14, 23.27], [-6.93, -0.07, 23.23], [-2.17, 6.94, 25.28], [-2.31, 2.39, 24.5], [-4.65, 6.96, 26.98], [-4.63, 3.11, 25.87], [-4.74, 0.51, 26.64], [-11.24, -1.71, 41.11], [-9.54, 0.46, 40.88], [-7.95, 4.11, 39.74], [-9.18, 1.9, 39.66], [-8.16, 5.93, 38.9], [-6.9, -1.0, 38.84], [-9.6, -1.03, 38.35], [-8.07, 1.27, 38.3], [-9.17, -2.65, 37.27], [-8.02, -0.52, 37.21], [-9.1, 4.79, 36.33], [-7.56, -2.14, 36.22], [-10.35, -2.14, 35.84], [-9.11, 0.18, 35.76], [-8.02, 4.1, 34.79], [-9.14, 1.95, 34.73], [-8.07, 5.89, 33.81], [-6.84, -1.03, 33.69], [-9.61, -1.0, 33.28], [-8.08, 1.28, 33.18], [-9.13, -2.64, 32.33], [-8.01, -0.51, 32.2], [-9.03, 4.76, 31.45], [-7.56, -2.17, 31.15], [-10.27, -2.19, 30.74], [-9.03, 0.18, 30.52], [-8.06, 4.15, 29.99], [-9.22, 2.04, 29.66], [-7.5, 5.27, 28.55], [-6.79, -1.01, 28.73], [-8.47, 2.91, 41.11], [-6.77, 5.08, 40.88], [-5.19, -0.5, 39.74], [-6.41, 6.51, 39.66], [-5.39, 1.31, 38.9], [-4.13, 3.61, 38.84], [-6.84, 3.58, 38.35], [-5.3, 5.88, 38.3], [-6.4, 1.97, 37.27], [-5.25, 4.1, 37.21], [-6.33, 0.17, 36.33], [-4.79, 2.47, 36.22], [-7.58, 2.48, 35.84], [-6.34, 4.8, 35.76], [-5.25, -0.52, 34.79], [-6.37, 6.57, 34.73], [-5.3, 1.26, 33.79], [-4.06, 3.58, 33.7], [-6.85, 3.57, 33.31], [-5.3, 5.87, 33.23], [-6.38, 1.93, 32.31], [-5.25, 4.09, 32.26], [-6.27, 0.13, 31.29], [-4.79, 2.47, 31.18], [-7.5, 2.43, 30.66], [-6.22, 4.77, 30.67], [-5.29, -0.56, 29.83], [-6.37, 6.55, 29.71], [-4.97, 1.07, 28.73], [-3.08, 3.09, 28.44], [-5.7, -1.71, 41.11], [-4.0, 0.46, 40.88], [-2.42, 4.11, 39.74], [-3.64, 1.9, 39.66], [-2.62, 5.93, 38.9], [-1.36, 8.23, 38.84], [-4.07, -1.03, 38.35], [-2.53, 1.27, 38.3], [-3.63, 6.58, 37.27], [-2.48, -0.52, 37.21], [-3.56, 4.79, 36.33], [-2.02, 7.09, 36.22], [-4.81, 7.09, 35.84], [-3.57, 0.18, 35.76], [-2.48, 4.1, 34.79], [-3.6, 1.95, 34.73], [-2.53, 5.87, 33.81], [-1.3, 8.2, 33.73], [-4.06, -1.04, 33.31], [-2.51, 1.26, 33.21], [-3.6, 6.56, 32.32], [-2.46, -0.55, 32.26], [-3.55, 4.76, 31.28], [-1.98, 7.05, 31.23], [-4.77, 7.03, 30.77], [-3.47, 0.12, 30.66], [-2.44, 4.16, 29.91], [-3.6, 1.94, 29.86], [-2.27, 5.62, 28.71], [-1.36, 8.4, 28.91], [-2.93, 2.91, 41.11], [-1.23, 5.08, 40.88], [-13.49, 4.11, 39.74], [-0.87, 6.51, 39.66], [-13.7, -3.3, 38.9], [-12.44, -1.0, 38.84], [-1.3, 3.58, 38.35], [-13.61, 1.27, 38.3], [-0.86, 1.97, 37.27], [-13.56, -0.52, 37.21], [-0.79, 0.17, 36.33], [-13.1, -2.14, 36.22], [-2.04, 2.48, 35.84], [-0.8, 4.8, 35.76], [-13.56, 4.1, 34.79], [-0.83, 6.57, 34.73], [-13.6, -3.35, 33.82], [-12.37, -1.03, 33.71], [-1.29, 3.59, 33.31], [-13.62, 1.26, 33.2], [-0.81, 1.95, 32.34], [-13.53, -0.51, 32.24], [-0.7, 0.14, 31.37], [-13.07, -2.16, 31.19], [-1.92, 2.41, 30.75], [-0.7, 4.76, 30.6], [-13.59, 4.15, 29.89], [-0.88, 6.66, 29.69], [-12.93, -3.81, 28.59], [-12.37, -1.05, 28.73], [-0.16, 7.53, 41.11], [-12.31, 5.08, 40.88], [-10.72, -0.5, 39.74], [-11.95, -2.72, 39.66], [-10.93, 1.31, 38.9], [-9.67, 3.61, 38.84], [-12.37, 3.58, 38.35], [-10.84, -3.35, 38.3], [-11.94, 1.97, 37.27], [-10.79, 4.1, 37.21], [-11.87, 0.17, 36.33], [-10.33, 2.47, 36.22], [-13.12, 2.48, 35.84], [-11.88, 4.8, 35.76], [-10.79, -0.52, 34.79], [-11.91, -2.66, 34.73], [-10.85, 1.26, 33.81], [-9.62, 3.59, 33.75], [-12.39, 3.56, 33.32], [-10.82, -3.35, 33.23], [-11.91, 1.93, 32.3], [-10.79, 4.07, 32.28], [-11.8, 0.12, 31.28], [-10.29, 2.45, 31.24], [-13.06, 2.46, 30.72], [-11.79, 4.78, 30.77], [-10.79, -0.49, 29.8], [-11.92, -2.67, 29.82], [-10.74, 1.13, 28.8], [-9.74, 3.92, 28.99]], "relaxed_positions_A": [[-11.52, -2.33, 6.91], [-9.59, 2.31, 6.89], [-8.83, -2.31, 6.89], [-9.23, -0.0, 8.58], [-9.23, 4.61, 8.58], [-6.92, 4.6, 10.24], [-11.53, 4.63, 10.24], [-11.54, -2.31, 11.85], [-11.54, 2.31, 11.85], [-9.23, 2.31, 13.49], [-9.23, -2.31, 13.49], [-9.23, 0.0, 15.12], [-9.23, 4.62, 15.12], [-6.92, 4.62, 16.75], [-11.54, 4.62, 16.75], [-6.92, 2.31, 18.38], [-11.54, 2.31, 18.38], [-9.23, 2.31, 20.01], [-9.23, -2.31, 20.01], [-9.23, 0.0, 21.65], [-9.23, 4.62, 21.65], [-6.97, 4.89, 23.27], [-11.5, 4.44, 23.33], [-6.91, 2.42, 24.58], [-7.07, -2.15, 25.23], [-8.86, 1.98, 26.61], [-9.54, -1.73, 26.77], [-9.2, 4.75, 27.07], [-2.29, 6.9, 6.91], [-0.36, 2.31, 6.89], [-13.45, 2.31, 6.89], [-13.84, 4.61, 8.58], [-13.84, -0.0, 8.58], [-11.54, -0.01, 10.24], [-2.3, 4.63, 10.24], [-2.31, 6.92, 11.85], [-2.31, 2.31, 11.85], [-13.85, -2.31, 13.49], [-13.85, 2.31, 13.49], [0.0, 0.0, 15.12], [0.0, 4.62, 15.12], [-11.54, 0.0, 16.75], [-2.31, 4.62, 16.75], [-11.54, -2.31, 18.38], [-2.31, 2.31, 18.38], [0.0, 2.31, 20.01], [0.0, 6.92, 20.01], [0.0, 0.0, 21.65], [0.0, 4.62, 21.65], [-11.56, -0.04, 23.28], [-2.28, 4.77, 23.23], [-11.61, -2.41, 24.87], [-11.32, 2.14, 25.12], [-0.23, 1.37, 26.21], [-13.69, 2.05, 26.82], [-13.61, -0.7, 27.03], [-6.9, 2.29, 6.91], [-4.98, 6.92, 6.89], [-4.21, 2.31, 6.89], [-4.61, 4.61, 8.58], [-4.61, -0.0, 8.58], [-2.3, -0.01, 10.24], [-6.92, 0.01, 10.24], [-6.92, 2.31, 11.85], [-6.92, -2.31, 11.85], [-4.62, 6.92, 13.49], [-4.62, 2.31, 13.49], [-4.62, 4.62, 15.12], [-4.62, 0.0, 15.12], [-2.31, 0.0, 16.75], [-6.92, 0.0, 16.75], [-2.31, 6.92, 18.38], [-6.92, -2.31, 18.38], [-4.62, 6.92, 20.01], [-4.62, 2.31, 20.01], [-4.62, 4.62, 21.65], [-4.62, 0.0, 21.65], [-2.33, -0.19, 23.28], [-6.92, -0.05, 23.25], [-2.25, 6.84, 25.22], [-2.37, 2.32, 24.58], [-4.66, 6.86, 26.9], [-4.62, 3.11, 26.08], [-4.82, 0.44, 26.64], [-11.19, -1.69, 41.09], [-9.5, 0.47, 40.86], [-7.91, 4.12, 39.71], [-9.13, 1.91, 39.64], [-8.11, 5.94, 38.87], [-6.85, -0.99, 38.81], [-9.56, -1.02, 38.33], [-8.03, 1.28, 38.27], [-9.12, -2.64, 37.24], [-7.97, -0.5, 37.18], [-9.06, 4.8, 36.3], [-7.52, -2.13, 36.2], [-10.31, -2.13, 35.82], [-9.06, 0.19, 35.74], [-7.97, 4.11, 34.77], [-9.1, 1.96, 34.7], [-8.02, 5.9, 33.8], [-6.8, -1.02, 33.68], [-9.56, -0.99, 33.27], [-8.04, 1.29, 33.16], [-9.08, -2.63, 32.3], [-7.97, -0.51, 32.16], [-8.98, 4.76, 31.45], [-7.51, -2.19, 31.13], [-10.24, -2.15, 30.78], [-8.98, 0.17, 30.52], [-8.01, 4.15, 29.97], [-9.16, 2.06, 29.64], [-7.52, 5.3, 28.52], [-6.71, -0.98, 28.68], [-8.42, 2.92, 41.09], [-6.73, 5.09, 40.86], [-5.14, -0.49, 39.71], [-6.36, 6.52, 39.64], [-5.34, 1.32, 38.87], [-4.08, 3.63, 38.81], [-6.79, 3.59, 38.33], [-5.26, 5.89, 38.27], [-6.35, 1.98, 37.24], [-5.2, 4.11, 37.18], [-6.29, 0.18, 36.3], [-4.75, 2.48, 36.2], [-7.54, 2.49, 35.82], [-6.29, 4.81, 35.74], [-5.2, -0.5, 34.77], [-6.33, 6.58, 34.7], [-5.25, 1.28, 33.78], [-4.04, 3.6, 33.71], [-6.82, 3.59, 33.27], [-5.26, 5.88, 33.2], [-6.34, 1.95, 32.27], [-5.21, 4.09, 32.23], [-6.23, 0.14, 31.29], [-4.69, 2.46, 31.21], [-7.43, 2.42, 30.63], [-6.15, 4.76, 30.63], [-5.26, -0.57, 29.83], [-6.31, 6.57, 29.7], [-4.97, 1.17, 28.75], [-2.88, 3.05, 28.47], [-5.65, -1.69, 41.09], [-3.96, 0.47, 40.86], [-2.37, 4.12, 39.71], [-3.59, 1.91, 39.64], [-2.57, 5.94, 38.87], [-1.31, 8.24, 38.81], [-4.02, -1.02, 38.33], [-2.49, 1.28, 38.27], [-3.58, 6.59, 37.24], [-2.43, -0.5, 37.18], [-3.52, 4.8, 36.3], [-1.98, 7.1, 36.2], [-4.77, 7.1, 35.82], [-3.52, 0.19, 35.74], [-2.43, 4.11, 34.77], [-3.56, 1.96, 34.7], [-2.49, 5.9, 33.8], [-1.27, 8.22, 33.72], [-4.02, -1.02, 33.29], [-2.48, 1.29, 33.18], [-3.54, 6.58, 32.29], [-2.41, -0.54, 32.24], [-3.48, 4.76, 31.33], [-1.9, 7.05, 31.26], [-4.72, 7.05, 30.78], [-3.43, 0.13, 30.63], [-2.41, 4.25, 29.87], [-3.58, 1.92, 29.83], [-2.48, 5.77, 28.87], [-1.38, 8.42, 28.93], [-2.88, 2.92, 41.09], [-1.19, 5.09, 40.86], [-13.45, 4.12, 39.71], [-0.82, 6.52, 39.64], [-13.65, -3.29, 38.87], [-12.39, -0.99, 38.81], [-1.25, 3.59, 38.33], [-13.56, 1.28, 38.27], [-0.82, 1.98, 37.24], [-13.51, -0.5, 37.18], [-0.75, 0.18, 36.3], [-13.05, -2.13, 36.2], [-2.0, 2.49, 35.82], [-0.76, 4.81, 35.74], [-13.51, 4.11, 34.77], [-0.79, 6.58, 34.7], [-13.56, -3.33, 33.79], [-12.34, -1.02, 33.68], [-1.26, 3.63, 33.27], [-13.57, 1.28, 33.17], [-0.78, 2.0, 32.3], [-13.49, -0.5, 32.21], [-0.68, 0.18, 31.38], [-13.03, -2.15, 31.15], [-1.89, 2.46, 30.74], [-0.67, 4.79, 30.53], [-13.5, 4.21, 29.91], [-0.78, 6.77, 29.57], [-12.84, -3.89, 28.55], [-12.26, -1.08, 28.63], [-0.11, 7.54, 41.09], [-12.27, 5.09, 40.86], [-10.68, -0.49, 39.71], [-11.9, -2.71, 39.64], [-10.88, 1.32, 38.87], [-9.62, 3.63, 38.81], [-12.33, 3.59, 38.33], [-10.8, -3.34, 38.27], [-11.89, 1.98, 37.24], [-10.74, 4.11, 37.18], [-11.82, 0.18, 36.3], [-10.29, 2.48, 36.2], [-13.08, 2.49, 35.82], [-11.83, 4.81, 35.74], [-10.74, -0.5, 34.77], [-11.87, -2.65, 34.7], [-10.8, 1.27, 33.78], [-9.59, 3.6, 33.75], [-12.35, 3.57, 33.29], [-10.78, -3.34, 33.22], [-11.87, 1.96, 32.24], [-10.74, 4.07, 32.26], [-11.78, 0.15, 31.27], [-10.2, 2.45, 31.26], [-12.96, 2.49, 30.66], [-11.73, 4.81, 30.77], [-10.75, -0.48, 29.77], [-11.84, -2.65, 29.8], [-10.79, 1.21, 28.88], [-9.74, 3.93, 29.02]], "largest_force_eV_per_A": 0.08}, "notes_on_the_results": {"warnings": ["InSb's bare levels, and so the dipole, are those of its partly filled plane, and may be far from a real surface's. So may the line-up, where the crystals hardly bond.", "r²SCAN inverts InSb's bands, at least with spin–orbit coupling, so its shifts are those of its p and s levels at Γ, which were told apart once beforehand. Its edges are less sure for that.", "The Fermi level has reached r²SCAN's own valence band, whose carriers hold it back, so the barriers are less sure. The edges are read just behind the relaxed atoms.", "A negative barrier's size isn't reliable, since the edges were corrected after the charge had settled, and the k-mesh misses the band's extremum. It means that there is little or no barrier, and that the other is about the gap.", "The joined cell has rearranged, moving an atom of In in InSb by 1.6 Å and an atom of O in MoO₂ by 1.2 Å, and another search could end elsewhere.", "Alone, the slab of InSb has rearranged, moving an atom of In by 1.4 Å. Its bare levels are that slab's, and the work is measured against it."]}, "run_times": ["structure search with the learned potential PET-MAD and D3 (234 atoms): 484 s on 16 vCPUs (Intel Xeon).", "r²SCAN+rVV10 potentials and edges of a bulk crystal in our DFT code (2 atoms): 5 s on 16 vCPUs (AMD EPYC).", "HSE06 band edges of a bulk crystal in our DFT code (2 atoms): 6 s on 16 vCPUs (AMD EPYC).", "r²SCAN+rVV10 relaxation of a slab in our DFT code, 5 runs (84 to 234 atoms): 148 to 2,186 s each on 16 vCPUs (AMD EPYC, Intel Xeon).", "r²SCAN+rVV10 single point of a slab in our DFT code, 2 runs (234 atoms): 358 to 531 s each on 60 vCPUs (Intel Xeon).", "r²SCAN+rVV10 single point of a slab in our DFT code, 3 runs (84 to 150 atoms): 85 to 98 s each on 16 vCPUs (AMD EPYC)."]}